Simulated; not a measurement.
{"material": "Pa-3 PtP₂(100) on P4mm BaTiO₃(100)", "family": "junctions of semiconductors and insulators", "design": {"substrate": "BaTiO3", "film": "PtP2", "fit": 1}, "method": "One abrupt interface between two stoichiometric slabs in vacuum, at 0 K, with the film strained to the substrate. Indices are on the axes of each space group's standard setting. Each crystal was relaxed beforehand in r²SCAN+rVV10 in VASP. The learned potential PET-MAD ranked its faces and endings, and with D3 chose the arrangement, and but for magnetic metals and some other magnets set the film's thinning and inner displacements and each slab's far face, which DFT holds as they are. r²SCAN+rVV10 in our DFT code (PAW, 480 eV, dipole correction) relaxed up to 6 Å on each side of the interface, and the same atoms of each slab alone, for up to three pairs of endings. The values are those of the pair with the highest work of separation less the cost of its two cuts, which is the potential's less what the bare slabs gain in DFT. Band edges are those of the unstrained bulk crystals in HSE06, plus any spin–orbit shift from r²SCAN in VASP, lined up by the atoms' potentials in each slab's middle, and followed to the interface along any field there.", "check_against_measurements": {"summary": "The valence offsets were compared with published measurements on 103 pairs, whatever face was measured, and the conduction offsets on 40, many of them derived from measured gaps. They were 0.91 and 0.93 eV off (root mean square). Half of the valence offsets were within 0.38 eV, but 19 missed by over 1 eV, and the worst by 3.9 eV. Sorted afterwards, those with a face that is said to be made neutral by a partly filled plane, or with a warning of a field, did no better than predicting no change, and those with a gap of over 6 eV were about 1.2 eV off. The work and the dipole are unchecked. About a fifth of the library was added after this comparison: most of its magnets, ordered alloys and semimetals, every crystal of over 24 atoms, and those with Pr, Nd or a noble gas.", "properties": {"valence offset": {"bar": "missed, with a mean error in a change of 0.92 eV, against a bar of 0.35 and 1.76 for predicting no change", "least_change_taken_as_resolved": "0.95 eV"}, "conduction offset": {"bar": "missed, with a mean error in a change of 0.70 eV, against a bar of 0.35 and 1.42 for predicting no change", "least_change_taken_as_resolved": "0.95 eV"}}}, "warnings": ["Nothing tests how far the two crystals would react in time, or whether this interface could be grown. Other faces, endings or oxygen contents can give very different values."], "caution": "Some of these results are doubtful; see the notes after them.", "substrate": {"formula": "BaTiO3", "space_group": "P4mm", "lattice_lengths_A": [3.976, 3.976, 4.038], "face": "(100)", "cells_in_the_ending": 1, "outer_planes_before_relaxing": "TiO₂, BaO at 2.0 Å", "on_the_relaxed_bare_face": "each element's outermost atom lies at a depth of 0.0 Å for O, 0.1 Å for Ti and 1.9 Å for Ba", "hse06_gap_eV": 3.28, "r2scan_rvv10_gap_without_spin_orbit_coupling_eV": 2.21, "spin_orbit_coupling_included": true, "bare_ionisation_energy_eV": 7.46, "bare_electron_affinity_eV": 4.17}, "film": {"formula": "PtP2", "space_group": "Pa-3", "lattice_lengths_A": [5.713, 5.713, 5.713], "face": "(100)", "cells_in_the_ending": 1, "outer_planes_before_relaxing": "P₂, Pt₂ at 0.6 Å, P₂ at 1.3 Å, P₂ at 2.9 Å", "on_the_relaxed_bare_face": "each element's outermost atom lies at a depth of 0.0 Å for P and 0.8 Å for Pt", "note": "The lattice lengths are the unstrained crystal's, and the bare levels the strained film's.", "hse06_gap_eV": 1.76, "r2scan_rvv10_gap_without_spin_orbit_coupling_eV": 1.41, "spin_orbit_coupling_included": true, "bare_ionisation_energy_eV": 6.16, "bare_electron_affinity_eV": 4.41}, "fit": "1 cell of PtP₂(100) on 2 of BaTiO₃(100), with [010] along [011], in 32.1 Å² and 98 atoms; the film is strained by +0.0% and −1.6% in the plane and +0.4% along its normal", "values": {"valence_offset_eV": 2.44, "conduction_offset_eV": 0.92, "work_of_separation_J_per_m2": 1.06, "shortest_distance_across_A": 1.63, "interface_dipole_eV": 1.15, "alignment": "staggered (type II), with the lower conduction edge in BaTiO₃ and the higher valence edge in PtP₂"}, "standard_errors": {}, "definitions": {"valence_offset_eV": "The film's valence edge less the substrate's.", "conduction_offset_eV": "The film's conduction edge less the substrate's.", "work_of_separation_J_per_m2": "The energy to part the interface into two relaxed slabs, with the film still strained.", "shortest_distance_across_A": "The shortest distance between an atom of the substrate and one of the film.", "interface_dipole_eV": "How far joining raises the film's levels against the substrate's, from where a common vacuum level puts them."}, "search": ["the learned potential PET-MAD, with D3's dispersion, relaxed 32 placings of 2 pairs of endings, and has a work of separation of 1.37 J/m² for this one", "BaTiO₃ ends, before relaxing and in one cell of its face, in TiO₂, BaO at 2.0 Å", "PtP₂ ends, before relaxing and in one cell of its face, in P₂, Pt₂ at 0.6 Å, P₂ at 1.3 Å, P₂ at 2.9 Å"], "other_endings": ["in the same DFT with BaTiO₃ ending in BaO, TiO₂ at 2.0 Å, which ranks 0.52 J/m² behind: valence offset −0.51 eV, conduction offset −2.04 eV, dipole +1.83 eV and work of separation 0.53 J/m², with a bare ionisation energy of 3.83 eV for BaTiO₃ and P–O nearest across (its joined cell's furthest atom, of P, moved 0.18 Å; less sure, for a field in a slab, next to no gap in the joined cell and states deep in a bare slab's gap)"], "bonding": "shortest distance across 1.63 Å (P–O, the film's atom first); contacts within 1.17 times their covalent radii and 0.7 Å of both atoms' shortest: P–O 3.1 per nm² at 1.63 Å, P–Ti 3.1 per nm² at 2.53 Å, Pt–Ti 6.2 per nm² at 2.99–3.20 Å", "structure": {"cell_A": [[3.976, 4.038, 0.0], [-3.976, 4.038, 0.0], [0.0, 0.0, 56.0]], "symbols": "Ba O Ti O O Ba O Ti O O Ba O Ti O O Ba O Ti O O Ba O Ti O O Ba O Ti O O Ba O Ti O O Ba O Ti O O Ba O Ti O O Ba O Ti O O P P Pt Pt P P P P Pt Pt P P P P Pt Pt P P P P Pt Pt P P P P Pt Pt P P P P Pt Pt P P P P Pt Pt P P P P Pt Pt P P", "substrate_atoms": 50, "positions_from_the_learned_potential_A": [[0.01, 0.02, 7.42], [-2.0, 6.01, 7.38], [2.0, 2.07, 9.27], [1.99, 3.97, 9.28], [-0.01, 1.98, 9.29], [0.0, 0.01, 11.33], [-1.99, 6.01, 11.32], [1.99, 2.09, 13.29], [1.99, 3.95, 13.29], [-0.0, 1.97, 13.29], [-0.0, 0.01, 15.28], [-1.99, 6.01, 15.28], [1.99, 2.09, 17.26], [1.99, 3.95, 17.26], [-0.0, 1.97, 17.26], [-0.0, 0.01, 19.25], [-1.99, 6.01, 19.25], [1.93, 2.09, 21.25], [2.0, 3.96, 21.28], [0.03, 1.97, 21.26], [0.01, 8.06, 23.23], [-1.91, 5.95, 23.2], [1.85, 2.18, 25.21], [2.05, 4.02, 25.04], [0.08, 2.0, 24.97], [0.01, 4.06, 7.42], [1.98, 6.01, 7.38], [-1.97, 2.07, 9.27], [-1.99, 3.97, 9.28], [-0.01, 6.02, 9.29], [0.0, 4.05, 11.33], [1.99, 6.01, 11.32], [-1.99, 2.09, 13.29], [-1.99, 3.95, 13.29], [-0.0, 6.01, 13.29], [-0.0, 4.05, 15.28], [1.99, 6.01, 15.28], [-1.99, 2.09, 17.26], [-1.99, 3.95, 17.26], [-0.0, 6.01, 17.26], [-0.0, 4.05, 19.25], [1.99, 6.01, 19.25], [-2.05, 2.09, 21.18], [-1.97, 3.94, 21.22], [0.05, 6.01, 21.22], [-0.06, 4.03, 23.21], [-2.02, 2.08, 23.29], [1.86, 5.86, 25.16], [-2.08, 3.94, 25.74], [0.06, 5.94, 25.26], [-0.03, 5.84, 48.61], [2.99, 4.88, 48.62], [-3.02, 3.81, 47.92], [1.01, 3.87, 47.92], [-1.88, 5.85, 47.48], [-1.0, 2.69, 47.47], [0.98, 4.73, 45.77], [0.09, 7.88, 45.77], [-1.01, 1.83, 45.15], [-1.01, 5.86, 45.15], [0.98, 2.95, 44.53], [-2.1, 3.84, 44.53], [-0.13, 5.85, 42.93], [2.97, 4.98, 42.93], [-2.99, 3.84, 42.3], [0.98, 3.84, 42.3], [-1.88, 5.86, 41.66], [-1.0, 2.7, 41.66], [0.99, 4.72, 40.06], [0.11, 7.88, 40.06], [-1.0, 1.82, 39.43], [-1.0, 5.86, 39.43], [0.98, 2.96, 38.79], [-2.11, 3.84, 38.79], [-0.13, 5.85, 37.19], [2.97, 4.98, 37.2], [-2.99, 3.84, 36.56], [0.98, 3.84, 36.56], [-1.88, 5.86, 35.92], [-1.0, 2.7, 35.92], [0.99, 4.72, 34.33], [0.11, 7.88, 34.32], [-1.0, 1.82, 33.69], [-1.0, 5.86, 33.69], [0.98, 2.96, 33.05], [-2.11, 3.84, 33.06], [-0.11, 5.86, 31.47], [2.98, 4.98, 31.46], [-2.99, 3.84, 30.81], [0.99, 3.84, 30.84], [-1.89, 5.86, 30.26], [-1.0, 2.71, 30.23], [1.0, 4.69, 28.54], [0.08, 7.86, 28.47], [-1.03, 1.81, 28.03], [-1.01, 5.8, 28.1], [0.99, 2.8, 27.5], [-1.96, 3.82, 27.35]], "relaxed_positions_A": [[0.01, 0.02, 7.42], [-2.0, 6.01, 7.38], [2.0, 2.07, 9.27], [1.99, 3.97, 9.28], [-0.01, 1.98, 9.29], [0.0, 0.01, 11.33], [-1.99, 6.01, 11.32], [1.99, 2.09, 13.29], [1.99, 3.95, 13.29], [0.0, 1.97, 13.29], [0.0, 0.01, 15.28], [-1.99, 6.01, 15.28], [1.99, 2.09, 17.26], [1.99, 3.95, 17.26], [0.0, 1.97, 17.26], [0.0, 0.01, 19.25], [-1.99, 6.01, 19.25], [1.93, 2.09, 21.23], [1.99, 3.95, 21.29], [0.02, 1.97, 21.26], [-0.0, 8.05, 23.23], [-1.91, 5.94, 23.2], [1.84, 2.15, 25.16], [2.02, 4.01, 25.04], [0.07, 1.99, 24.94], [0.01, 4.06, 7.42], [1.98, 6.01, 7.38], [-1.97, 2.07, 9.27], [-1.99, 3.97, 9.28], [-0.01, 6.02, 9.29], [0.0, 4.05, 11.33], [1.99, 6.01, 11.32], [-1.99, 2.09, 13.29], [-1.99, 3.95, 13.29], [0.0, 6.01, 13.29], [0.0, 4.05, 15.28], [1.99, 6.01, 15.28], [-1.99, 2.09, 17.26], [-1.99, 3.95, 17.26], [0.0, 6.01, 17.26], [0.0, 4.05, 19.25], [1.99, 6.01, 19.25], [-2.05, 2.09, 21.22], [-1.98, 3.94, 21.22], [0.04, 6.0, 21.21], [-0.07, 4.03, 23.22], [-2.04, 2.08, 23.29], [1.86, 5.85, 25.21], [-2.1, 3.97, 25.74], [0.02, 5.93, 25.33], [0.01, 5.89, 48.61], [3.03, 4.93, 48.62], [-2.98, 3.86, 47.91], [1.05, 3.92, 47.92], [-1.84, 5.9, 47.47], [-0.96, 2.74, 47.47], [1.02, 4.78, 45.77], [0.13, 7.93, 45.76], [-0.97, 1.88, 45.14], [-0.97, 5.91, 45.14], [1.02, 3.0, 44.53], [-2.06, 3.89, 44.53], [-0.09, 5.91, 42.93], [3.01, 5.03, 42.93], [-2.95, 3.89, 42.29], [1.02, 3.89, 42.29], [-1.84, 5.91, 41.66], [-0.96, 2.75, 41.65], [1.03, 4.77, 40.06], [0.15, 7.93, 40.06], [-0.96, 1.87, 39.42], [-0.96, 5.91, 39.42], [1.02, 3.01, 38.79], [-2.07, 3.89, 38.79], [-0.09, 5.91, 37.19], [3.01, 5.03, 37.19], [-2.95, 3.89, 36.55], [1.02, 3.89, 36.55], [-1.84, 5.91, 35.92], [-0.96, 2.75, 35.92], [1.03, 4.77, 34.32], [0.15, 7.93, 34.32], [-0.96, 1.87, 33.69], [-0.96, 5.91, 33.69], [1.02, 3.01, 33.05], [-2.07, 3.89, 33.05], [-0.06, 5.9, 31.45], [3.02, 5.03, 31.46], [-2.94, 3.89, 30.8], [1.04, 3.88, 30.83], [-1.85, 5.9, 30.22], [-0.95, 2.74, 30.2], [1.07, 4.67, 28.52], [0.15, 7.86, 28.5], [-0.98, 1.78, 27.97], [-0.93, 5.79, 28.1], [1.06, 2.76, 27.49], [-1.93, 3.79, 27.35]], "largest_force_eV_per_A": 0.029}, "notes_on_the_results": {"warnings": ["Alone, the slab of PtP₂ has states deep in its gap, as a face that isn't fully reconstructed does. Its bare levels, the dipole and the work may therefore be far from a real surface's, and so may the line-up where the crystals hardly bond."]}, "run_times": ["structure search with the learned potential PET-MAD and D3 (98 atoms): 187 s on 16 vCPUs (Intel Xeon).", "r²SCAN+rVV10 potentials and edges of a bulk crystal in our DFT code, 2 runs (5 to 12 atoms): 4 to 7 s each on 16 vCPUs (AMD EPYC, Intel Xeon).", "HSE06 band edges of a bulk crystal in our DFT code, 2 runs (5 to 12 atoms): 7 to 14 s each on 16 vCPUs (AMD EPYC, Intel Xeon).", "r²SCAN+rVV10 relaxation of a slab in our DFT code, 5 runs (48 to 98 atoms): 43 to 742 s each on 16 vCPUs (AMD EPYC, Intel Xeon).", "r²SCAN+rVV10 single point of a slab in our DFT code, 5 runs (48 to 98 atoms): 23 to 322 s each on 16 vCPUs (AMD EPYC, Intel Xeon)."]}